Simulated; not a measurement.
{"formula": "Sc2IrPt3Ge4", "space_group": "P-4m2", "property": "orbital make-up of the electronic states", "method": {"name": "r²SCAN, with Löwdin's projections of the states", "program": "our DFT code", "known_error": "In our tests on 61 crystals, our DFT code and VASP agreed within 0.05 eV on a centre and 1 point on a share nine times in ten, but another choice of orbitals often changes a share by 10 to 60% of itself, and typically moves a centre by 0.1 eV, or by 0.3 for an early metal's d and 0.7 for a metal's p."}, "notes": ["Our DFT code projects the states on free atoms' orbitals, made orthogonal by Löwdin's method, and our own script averages over energy, so counts and shares are approximate.", "A shell's centre is the mean energy of the middle 80% of its filled states, over all its element's atoms, and its marks are the means around their 10% and 90% points. Its count includes its share of the bonds, so a formally empty shell has one too.", "Energies are from the Fermi level, and states are counted down to −12 eV, or −17 for Sc 3d, Ge 4s and Ge 4p. A shell may have gaps between its marks, so its centre is a mean and needn't be a level. Weight in a distant band can pull a mark far out, and the centre too.", "Densities of states are of both spins, and are converged to about 5%, except beside narrow peaks and in dips. Those at the Fermi level are averaged over about 0.1 eV, so beside a steep edge they take in its tail.", "The rest of the states lies in shells that aren't named, such as most elements' outer s, or in no orbital, as between the atoms. Most metals' empty p shells aren't projected on, so their neighbours' counts and shares take in part of that weight.", "The d shell of Sc is wide enough to take in part of the neighbours' states, so its weight in the filled states and at the Fermi level can be too high.", "These states are calculated without spin–orbit coupling, which would split Ir 5d and Pt 5d."], "values": {"filled_shells": {"Sc 3d": {"electrons_per_atom": 1.8, "centre_eV": -2.07, "lower_mark_eV": -6.5, "upper_mark_eV": -0.2}, "Pt 5d": {"electrons_per_atom": 9.0, "centre_eV": -4.23, "lower_mark_eV": -6.3, "upper_mark_eV": -2.1}, "Ir 5d": {"electrons_per_atom": 8.1, "centre_eV": -3.32, "lower_mark_eV": -6.2, "upper_mark_eV": -1.3}, "Ge 4s": {"electrons_per_atom": 1.4, "centre_eV": -9.53, "lower_mark_eV": -11.9, "upper_mark_eV": -2.8}, "Ge 4p": {"electrons_per_atom": 2.9, "centre_eV": -4.35, "lower_mark_eV": -7.8, "upper_mark_eV": -0.8}}, "states_at_the_fermi_level_per_eV_per_atom": 0.51, "mean_states_per_eV_per_atom_in_ranges_from_the_fermi_level": {"−1.5 to 0 eV": 0.48, "−0.3 to 0 eV": 0.48, "0 to 0.3 eV": 0.39, "0 to 1.5 eV": 0.46}, "shares_at_the_fermi_level_percent": {"Sc 3d": 42, "Ge 4p": 25, "Pt 5d": 13, "Ir 5d": 7, "Ge 4s": 5, "the rest": 8}, "states_at_the_fermi_level_per_eV_per_atom_of_its_element": {"Sc 3d": 1.08, "Pt 5d": 0.22, "Ir 5d": 0.38, "Ge 4s": 0.062, "Ge 4p": 0.32}}, "structure": {"cell": {"a": 3.977, "c": 10.92}, "sites": [["Sc", "2g", 0, 0.5, 0.2279], ["Pt", "1a", 0, 0, 0], ["Pt", "2g", 0, 0.5, 0.6446], ["Ir", "1b", 0.5, 0.5, 0], ["Ge", "1c", 0.5, 0.5, 0.5], ["Ge", "1d", 0, 0, 0.5], ["Ge", "2g", 0, 0.5, 0.8625]], "relaxed_in": "r²SCAN", "starting_structure": "a guess, made by putting other elements into a known structure and scaling its cell"}, "ground_state": {"method": "r²SCAN", "program": "our DFT code", "energy_above_hull_meV_per_atom": 109, "magnetic_order": "none"}, "notes_on_the_results": {"notes": ["Within 1.5 eV of the Fermi level the density of states, per eV and atom and averaged over about 0.1 eV, is highest (0.90) at +1.20 eV. Within 1.5 eV of the Fermi level it is lowest (0.24) at +0.85 eV."]}, "run_times": {"this_property": ["Our DFT code, r²SCAN single point with density of states (10 atoms, 324 k-points, 1,734-point k-mesh for the density of states): 38 s on 16 vCPUs (AMD EPYC)."]}}